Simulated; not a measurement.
{"material": "P-3m1 MgBe₂N₂(0001) on P3₁21 BaZnO₂(0001)", "family": "junctions of semiconductors and insulators", "design": {"substrate": "BaZnO2", "film": "MgBe2N2", "fit": 1}, "method": "One abrupt interface between two stoichiometric slabs in vacuum, at 0 K, with the film strained to the substrate. Indices are on the axes of each space group's standard setting. Each crystal was relaxed beforehand in r²SCAN+rVV10 in VASP. The learned potential PET-MAD ranked its faces and endings, and with D3 chose the arrangement, and but for magnetic metals and some other magnets set the film's thinning and inner displacements and each slab's far face, which DFT holds as they are. r²SCAN+rVV10 in our DFT code (PAW, 480 eV, dipole correction) relaxed up to 6 Å on each side of the interface, and the same atoms of each slab alone, for up to three pairs of endings. The values are those of the pair with the highest work of separation less the cost of its two cuts, which is the potential's less what the bare slabs gain in DFT. Band edges are those of the unstrained bulk crystals in HSE06, plus any spin–orbit shift from r²SCAN in VASP, lined up by the atoms' potentials in each slab's middle, and followed to the interface along any field there.", "check_against_measurements": {"summary": "The valence offsets were compared with published measurements on 103 pairs, whatever face was measured, and the conduction offsets on 40, many of them derived from measured gaps. They were 0.91 and 0.93 eV off (root mean square). Half of the valence offsets were within 0.38 eV, but 19 missed by over 1 eV, and the worst by 3.9 eV. Sorted afterwards, those with a face that is said to be made neutral by a partly filled plane, or with a warning of a field, did no better than predicting no change, and those with a gap of over 6 eV were about 1.2 eV off. The work and the dipole are unchecked. About a fifth of the library was added after this comparison: most of its magnets, ordered alloys and semimetals, every crystal of over 24 atoms, and those with Pr, Nd or a noble gas.", "properties": {"valence offset": {"bar": "missed, with a mean error in a change of 0.92 eV, against a bar of 0.35 and 1.76 for predicting no change", "least_change_taken_as_resolved": "0.95 eV"}, "conduction offset": {"bar": "missed, with a mean error in a change of 0.70 eV, against a bar of 0.35 and 1.42 for predicting no change", "least_change_taken_as_resolved": "0.95 eV"}}}, "warnings": ["Nothing tests how far the two crystals would react in time, or whether this interface could be grown. Other faces, endings or oxygen contents can give very different values."], "caution": "Some of these results are doubtful; see the notes after them.", "substrate": {"formula": "BaZnO2", "space_group": "P3_121", "lattice_lengths_A": [5.863, 5.863, 6.701], "face": "(0001)", "cells_in_the_ending": 2, "outer_planes_before_relaxing": "O, Zn₂ at 0.8 Å, Ba₂O₂ at 1.8 Å, O₂ at 2.2 Å", "on_the_relaxed_bare_face": "each element's outermost atom lies at a depth of 0.0 Å for O, 0.2 Å for Zn and 0.7 Å for Ba", "hse06_gap_eV": 3.98, "r2scan_rvv10_gap_without_spin_orbit_coupling_eV": 2.82, "spin_orbit_coupling_included": true, "bare_ionisation_energy_eV": 5.79, "bare_electron_affinity_eV": 1.8}, "film": {"formula": "MgBe2N2", "space_group": "P-3m1", "lattice_lengths_A": [2.937, 2.937, 5.053], "face": "(0001)", "cells_in_the_ending": 1, "outer_planes_before_relaxing": "Be, N at 0.5 Å, Mg at 1.9 Å", "on_the_relaxed_bare_face": "each element's outermost atom lies at a depth of 0.0 Å for Be, 0.3 Å for N and 1.8 Å for Mg", "note": "The lattice lengths are the unstrained crystal's, and the bare levels the strained film's.", "hse06_gap_eV": 5.43, "r2scan_rvv10_gap_without_spin_orbit_coupling_eV": 4.77, "spin_orbit_coupling_included": false, "bare_ionisation_energy_eV": 5.23, "bare_electron_affinity_eV": -0.19}, "fit": "8 cells of MgBe₂N₂(0001) on 2 of BaZnO₂(0001), with [11-20] along [11-20], in 59.5 Å² and 232 atoms; the film is strained by −0.2% and −0.2% in the plane and +0.2% along its normal", "values": {"valence_offset_eV": 1.28, "conduction_offset_eV": 2.72, "work_of_separation_J_per_m2": 1.49, "shortest_distance_across_A": 1.64, "interface_dipole_eV": 0.73, "alignment": "staggered (type II), with the lower conduction edge in BaZnO₂ and the higher valence edge in MgBe₂N₂"}, "standard_errors": {}, "definitions": {"valence_offset_eV": "The film's valence edge less the substrate's.", "conduction_offset_eV": "The film's conduction edge less the substrate's.", "work_of_separation_J_per_m2": "The energy to part the interface into two relaxed slabs, with the film still strained.", "shortest_distance_across_A": "The shortest distance between an atom of the substrate and one of the film.", "interface_dipole_eV": "How far joining raises the film's levels against the substrate's, from where a common vacuum level puts them."}, "search": ["the learned potential PET-MAD, with D3's dispersion, relaxed 48 placings of 3 pairs of endings, and has a work of separation of 1.67 J/m² for this one", "BaZnO₂(0001) is made neutral by a partly filled outer plane, and ends, before relaxing and in 2 cells of its face, in O, Zn₂ at 0.8 Å, Ba₂O₂ at 1.8 Å, O₂ at 2.2 Å", "MgBe₂N₂ ends, before relaxing and in one cell of its face, in Be, N at 0.5 Å, Mg at 1.9 Å"], "other_endings": ["in the same DFT with BaZnO₂ ending in BaO₂, Zn₂ at 1.1 Å, Ba₂O₂ at 2.1 Å, O₂ at 2.5 Å, which ranks 0.69 J/m² behind: valence offset +0.96 eV, conduction offset +2.41 eV, dipole +0.85 eV and work of separation 0.73 J/m², with a bare ionisation energy of 5.34 eV for BaZnO₂ and Be–O nearest across (its joined cell's furthest atom, of Zn, moved 1.07 Å)", "in the same DFT with BaZnO₂ ending in Ba₂O, O₂ at 0.6 Å, Zn₂ at 1.4 Å, Ba₂O₂ at 2.4 Å, which ranks 0.76 J/m² behind: valence offset +1.32 eV, conduction offset +2.77 eV, dipole +2.20 eV and work of separation 0.73 J/m², with a bare ionisation energy of 4.36 eV for BaZnO₂ and Be–O nearest across (its joined cell's furthest atom, of O, moved 1.57 Å; less sure, for a rearranged joined cell)"], "bonding": "shortest distance across 1.64 Å (Be–O, the film's atom first); contacts within 1.17 times their covalent radii and 0.7 Å of both atoms' shortest: Be–O 5.0 per nm² at 1.64 Å, N–Zn 3.4 per nm² at 1.97–2.07 Å, Be–Zn 3.4 per nm² at 2.26–2.33 Å, Be–Ba 3.4 per nm² at 2.81–2.89 Å", "structure": {"cell_A": [[5.863, 0.0, 0.0], [0.0, 10.155, 0.0], [0.0, 0.0, 53.76]], "symbols": "O Ba Ba O O Zn Zn O O Ba Ba O O Zn Zn O O Ba Ba O O Zn Zn O O Ba Ba O O Zn Zn O O Ba Ba O O Zn Zn O O Ba Ba O O Zn Zn O O Ba Ba O O Zn Zn O O Ba Ba O O Zn Zn O O Ba Ba O O Zn Zn O Be N Mg N Be Be N Mg N Be Be N Mg N Be Be N Mg N Be Be N Mg N Be Be N Mg N Be Be N Mg N Be Be N Mg N Be Be N Mg N Be Be N Mg N Be Be N Mg N Be Be N Mg N Be Be N Mg N Be Be N Mg N Be Be N Mg N Be Be N Mg N Be Be N Mg N Be Be N Mg N Be Be N Mg N Be Be N Mg N Be Be N Mg N Be Be N Mg N Be Be N Mg N Be Be N Mg N Be Be N Mg N Be Be N Mg N Be Be N Mg N Be Be N Mg N Be Be N Mg N Be Be N Mg N Be Be N Mg N Be Be N Mg N Be", "substrate_atoms": 72, "positions_from_the_learned_potential_A": [[0.48, 2.33, 7.29], [1.73, 0.1, 7.44], [5.31, 4.64, 7.21], [3.47, 3.7, 8.28], [0.63, 8.07, 7.82], [4.93, 8.24, 8.75], [1.76, 3.04, 8.54], [3.65, 9.53, 9.13], [0.68, 4.42, 9.44], [4.81, 1.91, 9.58], [1.96, 6.72, 9.66], [1.62, 1.46, 9.86], [4.55, 6.75, 9.97], [2.48, 10.13, 10.71], [5.26, 5.14, 10.75], [1.67, 8.64, 11.59], [4.51, 3.64, 11.68], [4.89, 8.45, 11.97], [1.89, 3.33, 11.83], [3.77, 0.65, 12.1], [0.81, 5.74, 12.13], [4.65, 2.1, 12.98], [1.72, 7.18, 12.98], [3.44, 7.22, 13.82], [0.51, 2.15, 13.82], [2.03, 0.0, 14.1], [4.96, 5.08, 14.1], [3.44, 2.93, 14.38], [0.51, 8.01, 14.38], [4.65, 8.05, 15.22], [1.72, 2.97, 15.22], [3.75, 9.52, 16.06], [0.82, 4.44, 16.06], [4.85, 1.76, 16.33], [1.92, 6.83, 16.33], [1.6, 1.51, 16.61], [4.54, 6.59, 16.61], [2.43, 0.0, 17.45], [5.36, 5.08, 17.45], [1.6, 8.64, 18.29], [4.54, 3.56, 18.29], [4.85, 8.4, 18.57], [1.92, 3.32, 18.57], [3.75, 0.63, 18.85], [0.82, 5.71, 18.85], [4.65, 2.1, 19.68], [1.72, 7.18, 19.68], [3.44, 7.22, 20.52], [0.51, 2.15, 20.52], [2.03, 0.0, 20.8], [4.96, 5.08, 20.8], [3.44, 2.93, 21.08], [0.51, 8.01, 21.08], [4.63, 8.04, 21.93], [1.73, 2.96, 21.91], [3.73, 9.44, 22.93], [0.98, 4.43, 22.78], [4.85, 1.67, 22.88], [1.86, 6.76, 22.92], [1.6, 1.47, 23.3], [4.6, 6.51, 23.23], [2.26, 10.14, 24.28], [4.73, 5.23, 24.68], [1.44, 8.52, 24.88], [4.65, 3.29, 24.87], [4.71, 8.29, 25.19], [1.67, 3.62, 25.09], [3.29, 0.6, 25.87], [0.28, 5.83, 25.9], [4.44, 2.06, 26.2], [1.75, 7.07, 26.07], [3.25, 5.9, 25.86], [1.79, 6.77, 46.55], [0.32, 5.92, 46.2], [0.32, 7.62, 44.75], [1.79, 6.77, 43.35], [0.32, 5.92, 42.88], [1.78, 6.77, 41.58], [0.32, 5.92, 41.11], [0.32, 7.61, 39.71], [1.78, 6.77, 38.31], [0.32, 5.92, 37.83], [1.78, 6.77, 36.52], [0.32, 5.92, 36.04], [0.32, 7.61, 34.64], [1.78, 6.77, 33.24], [0.32, 5.92, 32.77], [1.78, 6.77, 31.48], [0.32, 5.93, 31.0], [0.31, 7.56, 29.6], [1.75, 6.84, 28.14], [0.22, 5.88, 27.52], [0.32, 4.23, 46.55], [4.72, 3.38, 46.2], [4.72, 5.08, 44.75], [0.32, 4.23, 43.35], [4.72, 3.38, 42.88], [0.32, 4.23, 41.58], [4.72, 3.38, 41.11], [4.71, 5.08, 39.71], [0.32, 4.23, 38.31], [4.72, 3.38, 37.83], [0.32, 4.23, 36.52], [4.72, 3.38, 36.04], [4.71, 5.08, 34.64], [0.32, 4.23, 33.24], [4.72, 3.38, 32.77], [0.33, 4.24, 31.46], [4.72, 3.38, 31.0], [4.72, 5.13, 29.59], [0.36, 4.21, 28.23], [4.79, 3.47, 27.92], [4.72, 6.77, 46.55], [3.26, 5.92, 46.2], [3.26, 7.62, 44.75], [4.72, 6.77, 43.35], [3.25, 5.92, 42.88], [4.71, 6.77, 41.58], [3.25, 5.92, 41.11], [3.25, 7.61, 39.71], [4.71, 6.77, 38.31], [3.25, 5.92, 37.83], [4.71, 6.77, 36.52], [3.25, 5.92, 36.04], [3.25, 7.61, 34.64], [4.71, 6.77, 33.24], [3.25, 5.92, 32.77], [4.71, 6.78, 31.48], [3.24, 5.92, 31.0], [3.22, 7.56, 29.58], [4.71, 6.79, 28.21], [3.38, 5.87, 27.48], [3.26, 4.23, 46.55], [1.79, 3.38, 46.2], [1.79, 5.08, 44.75], [3.25, 4.23, 43.35], [1.79, 3.38, 42.88], [3.25, 4.23, 41.58], [1.79, 3.38, 41.11], [1.78, 5.08, 39.71], [3.25, 4.23, 38.31], [1.78, 3.38, 37.83], [3.25, 4.23, 36.52], [1.79, 3.38, 36.04], [1.78, 5.08, 34.64], [3.25, 4.23, 33.24], [1.78, 3.38, 32.77], [3.24, 4.23, 31.45], [1.79, 3.38, 31.01], [1.8, 5.14, 29.52], [3.27, 4.18, 28.19], [1.8, 3.35, 27.95], [1.79, 1.69, 46.55], [0.32, 0.85, 46.2], [0.32, 2.54, 44.75], [1.79, 1.69, 43.35], [0.32, 0.85, 42.88], [1.78, 1.69, 41.58], [0.32, 0.85, 41.11], [0.32, 2.54, 39.71], [1.78, 1.69, 38.31], [0.32, 0.84, 37.83], [1.78, 1.69, 36.52], [0.32, 0.85, 36.04], [0.32, 2.54, 34.64], [1.78, 1.69, 33.24], [0.32, 0.84, 32.77], [1.79, 1.7, 31.48], [0.32, 0.85, 31.0], [0.34, 2.55, 29.65], [1.78, 1.67, 28.15], [0.36, 0.85, 27.87], [0.32, 9.31, 46.55], [4.72, 8.46, 46.2], [4.72, 10.15, 44.75], [0.32, 9.31, 43.35], [4.72, 8.46, 42.88], [0.32, 9.31, 41.58], [4.72, 8.46, 41.11], [4.71, 10.15, 39.71], [0.32, 9.31, 38.31], [4.72, 8.46, 37.83], [0.32, 9.31, 36.52], [4.72, 8.46, 36.04], [4.71, 10.15, 34.64], [0.32, 9.31, 33.24], [4.72, 8.46, 32.77], [0.31, 9.3, 31.47], [4.71, 8.46, 31.01], [4.67, 0.02, 29.59], [0.27, 9.34, 28.18], [4.69, 8.44, 27.99], [4.72, 1.69, 46.55], [3.26, 0.85, 46.2], [3.26, 2.54, 44.75], [4.72, 1.69, 43.35], [3.25, 0.85, 42.88], [4.71, 1.69, 41.58], [3.25, 0.85, 41.11], [3.25, 2.54, 39.71], [4.71, 1.69, 38.31], [3.25, 0.84, 37.83], [4.71, 1.69, 36.52], [3.25, 0.85, 36.04], [3.25, 2.54, 34.64], [4.71, 1.69, 33.24], [3.25, 0.84, 32.77], [4.72, 1.7, 31.48], [3.26, 0.85, 31.0], [3.28, 2.49, 29.57], [4.81, 1.75, 28.11], [3.0, 0.59, 27.45], [3.26, 9.31, 46.55], [1.79, 8.46, 46.2], [1.79, 10.15, 44.75], [3.25, 9.31, 43.35], [1.79, 8.46, 42.88], [3.25, 9.31, 41.58], [1.79, 8.46, 41.11], [1.78, 10.15, 39.71], [3.25, 9.31, 38.31], [1.78, 8.46, 37.83], [3.25, 9.31, 36.52], [1.79, 8.46, 36.04], [1.78, 10.15, 34.64], [3.25, 9.31, 33.24], [1.78, 8.46, 32.77], [3.25, 9.29, 31.47], [1.78, 8.46, 31.01], [1.8, 0.01, 29.65], [3.22, 9.26, 28.24], [1.75, 8.51, 27.9]], "relaxed_positions_A": [[0.48, 2.33, 7.29], [1.73, 0.1, 7.44], [5.31, 4.64, 7.21], [3.47, 3.7, 8.28], [0.63, 8.07, 7.82], [4.93, 8.24, 8.75], [1.76, 3.04, 8.54], [3.65, 9.53, 9.13], [0.68, 4.42, 9.44], [4.81, 1.91, 9.58], [1.96, 6.72, 9.66], [1.62, 1.46, 9.86], [4.55, 6.75, 9.97], [2.48, 10.13, 10.71], [5.26, 5.14, 10.75], [1.67, 8.64, 11.59], [4.51, 3.64, 11.68], [4.89, 8.45, 11.97], [1.89, 3.33, 11.83], [3.77, 0.65, 12.1], [0.81, 5.74, 12.13], [4.65, 2.1, 12.98], [1.72, 7.18, 12.98], [3.44, 7.22, 13.82], [0.51, 2.15, 13.82], [2.03, 0.0, 14.1], [4.96, 5.08, 14.1], [3.44, 2.93, 14.38], [0.51, 8.01, 14.38], [4.65, 8.05, 15.22], [1.72, 2.97, 15.22], [3.75, 9.52, 16.06], [0.82, 4.44, 16.06], [4.85, 1.76, 16.33], [1.92, 6.83, 16.33], [1.6, 1.51, 16.61], [4.54, 6.59, 16.61], [2.43, 0.0, 17.45], [5.36, 5.08, 17.45], [1.6, 8.64, 18.29], [4.54, 3.56, 18.29], [4.85, 8.4, 18.57], [1.92, 3.32, 18.57], [3.75, 0.63, 18.85], [0.82, 5.71, 18.85], [4.65, 2.1, 19.68], [1.72, 7.18, 19.68], [3.44, 7.22, 20.52], [0.51, 2.15, 20.52], [2.03, 0.0, 20.8], [4.96, 5.08, 20.8], [3.44, 2.93, 21.08], [0.51, 8.01, 21.08], [4.63, 8.04, 21.94], [1.73, 2.96, 21.91], [3.72, 9.46, 22.9], [0.94, 4.44, 22.76], [4.84, 1.68, 22.89], [1.86, 6.77, 22.92], [1.59, 1.49, 23.31], [4.57, 6.51, 23.23], [2.25, 10.16, 24.28], [4.71, 5.25, 24.7], [1.42, 8.53, 24.85], [4.65, 3.3, 24.85], [4.7, 8.31, 25.18], [1.66, 3.66, 25.08], [3.32, 0.6, 25.86], [0.28, 5.85, 25.9], [4.46, 2.06, 26.19], [1.73, 7.1, 26.07], [3.24, 5.93, 25.86], [1.79, 6.77, 46.58], [0.32, 5.93, 46.23], [0.32, 7.62, 44.78], [1.79, 6.78, 43.38], [0.32, 5.93, 42.91], [1.78, 6.78, 41.61], [0.32, 5.93, 41.13], [0.32, 7.62, 39.74], [1.78, 6.77, 38.34], [0.32, 5.93, 37.86], [1.78, 6.78, 36.55], [0.32, 5.93, 36.07], [0.32, 7.62, 34.67], [1.78, 6.77, 33.27], [0.32, 5.93, 32.79], [1.78, 6.77, 31.5], [0.32, 5.93, 31.02], [0.31, 7.57, 29.61], [1.76, 6.84, 28.13], [0.21, 5.88, 27.53], [0.32, 4.24, 46.58], [4.72, 3.39, 46.23], [4.72, 5.08, 44.78], [0.32, 4.24, 43.38], [4.72, 3.39, 42.91], [0.32, 4.24, 41.61], [4.72, 3.39, 41.13], [4.71, 5.08, 39.74], [0.32, 4.24, 38.34], [4.71, 3.39, 37.86], [0.32, 4.24, 36.55], [4.72, 3.39, 36.07], [4.71, 5.08, 34.67], [0.32, 4.24, 33.27], [4.71, 3.39, 32.79], [0.33, 4.25, 31.49], [4.72, 3.39, 31.02], [4.71, 5.14, 29.6], [0.36, 4.21, 28.23], [4.78, 3.48, 27.93], [4.72, 6.77, 46.58], [3.26, 5.93, 46.23], [3.26, 7.62, 44.78], [4.72, 6.78, 43.38], [3.25, 5.93, 42.91], [4.71, 6.78, 41.61], [3.25, 5.93, 41.13], [3.25, 7.62, 39.74], [4.71, 6.77, 38.34], [3.25, 5.93, 37.86], [4.71, 6.78, 36.55], [3.25, 5.93, 36.07], [3.25, 7.62, 34.67], [4.71, 6.77, 33.27], [3.25, 5.93, 32.79], [4.71, 6.78, 31.5], [3.24, 5.93, 31.02], [3.23, 7.57, 29.61], [4.71, 6.8, 28.22], [3.36, 5.89, 27.5], [3.26, 4.24, 46.58], [1.79, 3.39, 46.23], [1.79, 5.08, 44.78], [3.25, 4.24, 43.38], [1.79, 3.39, 42.91], [3.25, 4.24, 41.61], [1.79, 3.39, 41.13], [1.78, 5.08, 39.74], [3.25, 4.24, 38.34], [1.78, 3.39, 37.86], [3.25, 4.24, 36.55], [1.79, 3.39, 36.07], [1.78, 5.08, 34.67], [3.25, 4.24, 33.27], [1.78, 3.39, 32.79], [3.24, 4.23, 31.48], [1.79, 3.39, 31.02], [1.79, 5.14, 29.53], [3.27, 4.19, 28.19], [1.8, 3.35, 27.95], [1.79, 1.7, 46.58], [0.32, 0.85, 46.23], [0.32, 2.54, 44.78], [1.79, 1.7, 43.38], [0.32, 0.85, 42.91], [1.78, 1.7, 41.61], [0.32, 0.85, 41.13], [0.32, 2.54, 39.74], [1.78, 1.7, 38.34], [0.32, 0.85, 37.86], [1.78, 1.7, 36.55], [0.32, 0.85, 36.07], [0.32, 2.54, 34.67], [1.78, 1.7, 33.27], [0.32, 0.85, 32.79], [1.79, 1.71, 31.51], [0.31, 0.85, 31.02], [0.34, 2.56, 29.67], [1.78, 1.67, 28.17], [0.36, 0.85, 27.87], [0.32, 9.31, 46.58], [4.72, 8.47, 46.23], [4.72, 10.16, 44.78], [0.32, 9.31, 43.38], [4.72, 8.47, 42.91], [0.32, 9.31, 41.61], [4.72, 8.47, 41.13], [4.71, 10.16, 39.74], [0.32, 9.31, 38.34], [4.71, 8.47, 37.86], [0.32, 9.31, 36.55], [4.72, 8.47, 36.07], [4.71, 10.16, 34.67], [0.32, 9.31, 33.27], [4.71, 8.47, 32.79], [0.31, 9.3, 31.49], [4.71, 8.47, 31.03], [4.68, 0.02, 29.61], [0.28, 9.34, 28.2], [4.69, 8.45, 27.99], [4.72, 1.7, 46.58], [3.26, 0.85, 46.23], [3.26, 2.54, 44.78], [4.72, 1.7, 43.38], [3.25, 0.85, 42.91], [4.71, 1.7, 41.61], [3.25, 0.85, 41.13], [3.25, 2.54, 39.74], [4.71, 1.7, 38.34], [3.25, 0.85, 37.86], [4.71, 1.7, 36.55], [3.25, 0.85, 36.07], [3.25, 2.54, 34.67], [4.71, 1.7, 33.27], [3.25, 0.85, 32.79], [4.72, 1.7, 31.51], [3.25, 0.85, 31.02], [3.27, 2.5, 29.59], [4.8, 1.75, 28.11], [3.04, 0.62, 27.48], [3.26, 9.31, 46.58], [1.79, 8.47, 46.23], [1.79, 10.16, 44.78], [3.25, 9.31, 43.38], [1.79, 8.47, 42.91], [3.25, 9.31, 41.61], [1.79, 8.47, 41.13], [1.78, 10.16, 39.74], [3.25, 9.31, 38.34], [1.78, 8.47, 37.86], [3.25, 9.31, 36.55], [1.79, 8.47, 36.07], [1.78, 10.16, 34.67], [3.25, 9.31, 33.27], [1.78, 8.47, 32.79], [3.25, 9.29, 31.5], [1.78, 8.46, 31.03], [1.8, 0.02, 29.66], [3.23, 9.27, 28.26], [1.76, 8.52, 27.92]], "largest_force_eV_per_A": 0.063}, "notes_on_the_results": {"warnings": ["BaZnO₂'s bare levels, and so the dipole, are those of its partly filled plane, and may be far from a real surface's. So may the line-up, where the crystals hardly bond.", "The joined cell has rearranged, moving an atom of O in BaZnO₂ by 1.9 Å, and another search could end elsewhere.", "Alone, the slab of BaZnO₂ has rearranged, moving an atom of O by 2.4 Å. Its bare levels are that slab's, and the work is measured against it."]}, "run_times": ["structure search with the learned potential PET-MAD and D3 (232 atoms): 535 s on 16 vCPUs (AMD EPYC).", "r²SCAN+rVV10 potentials and edges of a bulk crystal in our DFT code, 2 runs (5 to 12 atoms): 4 to 10 s each on 16 vCPUs (AMD EPYC, Intel Xeon).", "HSE06 band edges of a bulk crystal in our DFT code, 2 runs (5 to 12 atoms): 5 to 13 s each on 16 vCPUs (AMD EPYC).", "r²SCAN+rVV10 relaxation of a slab in our DFT code, 7 runs (72 to 232 atoms): 91 to 2,309 s each on 16 vCPUs (Intel Xeon).", "r²SCAN+rVV10 single point of a slab in our DFT code, 7 runs (72 to 232 atoms): 42 to 251 s each on 16 vCPUs (Intel Xeon)."]}